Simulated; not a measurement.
{"film": "amorphous In–Ga–Zn oxide (In:Ga:Zn = 1:1:2)", "defect": "one H in an oxygen vacancy", "series": "Single H atoms in oxygen vacancies in amorphous In–Ga–Zn oxide (In:Ga:Zn = 1:1:2), from site to site", "method": "Plane-wave PAW DFT in our DFT code, at the one k-point (¼, ¼, ¼) and at the film's own fixed lattice. r²SCAN found the structures, with the middle of a smooth cutoff at 330 eV in the searches and then at 540 eV. HSE06, DD-PBE0 and HISS are single points at those structures, at 510 eV. DD-PBE0 has 1/ε∞ = 0.28 of exact exchange, by the film's calculated ε∞, and HISS is a double range-separated hybrid. An even number of electrons was relaxed without spin, and then tested for a lower magnetic state in r²SCAN, but in the hybrids only at saddles with a narrow gap. \"HSE06, relaxed\" is no single point, but has each structure converged again in HSE06. At each charge DFT relaxed starting structures about the site, and for a full shell that stayed there a learned potential proposed more. The lowest form at the site was taken, which needn't be the lowest in the cell. Where hops were searched, it then settled, step by step, into any lower minimum that it reaches with its electrons kept, either over less than 0.2 eV or, if that minimum is no hop away, by a way no higher than its lowest hop. Values are for the settled form unless they say otherwise. Only forms with the H on metal were searched, and a hydroxyl beside trapped electrons may lie lower. Further electrons count as the defect's if a metal within 4.2 Å of the H has a good share of them, so their trap may be a new bond beside it. Some starts at −1 moved metals or an O by 1 to 3 Å to make room for one, and how fast such a form arises is unknown. The learned potential followed up only the first round of those starts, and only where that gave a new or lower form. A hop moves an O or H by over 1.5 Å to another site, or changes what an H is bonded to. It keeps any trapped electrons at every minimum and saddle on its way, and in r²SCAN has a barrier back of at least 0.15 eV. Its barrier is r²SCAN's highest saddle over the start, with no zero-point energy or correction for images. Where it has several, those within 0.1 eV of that one were tested too, and some lower ones, as where its prefactor is large. Its rate adds the waiting time over any of them that lengthens the wait by a quarter or more in some method. An untested one may still be the slowest. A rate is along that one way, and counts no time in any minimum but the start. A hop's end may fall further. A single hop may be undone, so these aren't the activation energies of diffusion. Climbing-image nudged elastic bands (NEBs) ran towards the likeliest neighbouring minima. A saddle was sought at each hump, and any that converged was relaxed down both sides, until saddles, or NEBs with no hump, joined the two ends, or a few rounds had run. The lowest hops found are given, with each sort of end in turn. Rates are from harmonic transition-state theory with quantum modes and no thermal expansion, times Skodje and Truhlar's tunnelling factor for a parabolic barrier. A prefactor is one saddle's rate divided by exp(−barrier/kT), so it includes the zero-point energy, which the barrier leaves out. Every method's rate has r²SCAN's prefactor, in which any other mode within 15 cm⁻¹ of zero counts as 15. The modes are the whole cell's, at the lower cutoff. Structures and charges are r²SCAN's. In, Ga and Zn count as bonded to O within 2.65, 2.35 and 2.5 Å, and to H within 2.45, 2.2 and 2.25. A bond to O is broken or made if it passes that by 0.15 Å on both sides. Coordinates are in Å from the O, the vacant site, the H or the middle of two H.", "film's_making": "The film is modelled by 8 cubic, periodic and stoichiometric cells of 162 atoms, with no surface and no hydrogen of their own. A learned potential cooled each from a melt, at 30 K/ps from 1,900 to 700 K, at no pressure. Most compositions were cooled more slowly, but those like this one then tend to crystallise. r²SCAN relaxed the cells to zero pressure, though a cube keeps a shear stress of about 1 GPa, and aged them: it put a vacancy (neutral, and +2) or a proton at each O, or a hydride beside each metal atom, relaxed, undid that and relaxed again, and kept any form that was over 0.04 eV lower with no O–O or metal–metal bond. A wider search can still find lower ones. A sputtered or ALD film isn't made so, and its structure may differ.", "known_errors": "At 34 sites r²SCAN's search was repeated with twice the effort and another seed. Of their 50 lowest barriers, 37 stayed within 0.05 eV. The rest moved by a median of 24%, and three several-fold, mostly as the defect began in another form. At the full cutoff and with opposite finite differences, 12 hops' r²SCAN prefactors moved by 0.08 of a decade (root mean square; 20%), but the harmonic approximation itself wasn't tested. Converged again in cells eight times as large, in r²SCAN at the lower cutoff, 61 barriers moved by 0.10 eV (root mean square; 12% of their mean), and most where the defect rearranges the film widely. Nine more had saddles whose filled level lay over r²SCAN's conduction edge or within 0.3 eV of it, and at least four of those ionised. Even with their electrons kept at the defect, the nine fell by 25% on average (17% in HSE06 at those structures), and two by over 75%. At the same structures, 31 r²SCAN barriers differed in VASP by 0.05 eV (root mean square; 6%). Against the RPA at the same structures, 36 barriers of defects with H were on average 12% lower in r²SCAN, and 7 to 8% in HSE06 and DD-PBE0, while HISS's scattered by 12%. For 24 of bare vacancies, the root mean square difference was 5% in HSE06 and DD-PBE0, 10% in r²SCAN and 14% in HISS.", "lab_check": "We found no measured barrier or rate that is known to be this defect's, so these values are unchecked. Models of films' anneals and transistors' drift that were built on like calculations have missed their tests against measurements.", "cell": {"atoms": "In18 Ga18 Zn36 O90", "side_Å": 12.73, "film's_density_g/cm³": 5.67}, "site": "cell 4, site 85 (GaZn2), an O that was chosen at random, apart from its cell's others", "charges": [{"charge": "+1", "start": {"vacant_O_site_in_the_perfect_film": {"its_metals_(and_how_many_O_each_has)": "Ga at 1.82 Å (4 O), Zn at 1.92 Å (4 O), Zn at 1.95 Å (4 O)", "Bader_charge_e": -1.28, "electron's_potential_energy_over_the_mean_at_O_eV": 0.39}, "hydrogen_is": "H on metal", "hydrogen": [{"nearest_O_Å": 2.788, "its_metals": "Ga at 1.66 Å (3 O), Zn at 1.77 Å (3 O)", "Bader_charge_e": -0.45}]}, "search": "48 relaxations at neighbouring places, 38 NEBs and 38 saddles", "ionising": "It can give electrons to the conduction band, as it becomes a hydroxyl. In r²SCAN the lowest such way found has its top 2.66 eV over the start. That is only an upper bound, and has no rate, since the band lies well over its true edge at this k-point.", "hops": [{"hop": "H moves among the metals", "saddles_on_the_way": 1, "H_moves_Å": [1.55], "film's_change": {"furthest_move": "O by 1.58 Å", "move_over_0.5_Å": "4 O, 2 Ga and 1 Zn", "bonds_broken": "2 In–O, 2 Ga–O and 3 Zn–O", "bonds_made": "4 Zn–O"}, "saddle": {"its_unstable_mode_moves_most": "O", "hydrogen": [{"nearest_O_Å": 2.635, "its_metals": "Ga at 1.65 Å (3 O), Zn at 1.90 Å (3 O)", "Bader_charge_e": -0.44}], "moving_O's_metals": "Ga at 1.81 Å (3 O), Ga at 1.83 Å (4 O)", "atoms_within_3.5_Å_of_the_moving_O_xyz": "O 0.00 0.00 0.00; Ga -1.36 1.13 0.36; Ga -0.22 -1.82 0.03; H -1.29 2.07 -1.00; Zn -0.82 0.93 -2.44; O -0.08 -2.11 1.92; O 0.85 -2.46 -1.31; Zn 1.85 2.27 -0.62; O -1.90 -2.33 -0.62; O -1.37 1.89 1.99; O -3.03 0.31 0.51; O 2.94 0.81 -0.78; O 0.97 0.43 -2.99; In 1.85 -1.24 2.33; Zn -3.11 -0.80 -1.10", "imaginary_wavenumber_cm⁻¹": 78}, "end": {"hydrogen_is": "H on metal", "hydrogen": [{"nearest_O_Å": 2.661, "its_metals": "Ga at 1.56 Å (3 O)", "Bader_charge_e": -0.38}]}, "end_over_the_start_eV": {"r²SCAN": 0.2, "HSE06": 0.16, "DD-PBE0": 0.16, "HISS": 0.05, "HSE06, relaxed": 0.17}, "barrier_eV": {"r²SCAN": 0.46, "HSE06": 0.41, "DD-PBE0": 0.4, "HISS": 0.31, "HSE06, relaxed": 0.41}, "barrier's_range_across_methods": {"eV": 0.15, "percent_of_their_mean": 38}, "zero-point_change_eV": 0.0, "rates": {"100 °C": {"prefactor_THz": 21.0, "log10_of_the_rate_per_second": {"r²SCAN": 7.1, "HSE06": 7.8, "DD-PBE0": 7.9, "HISS": 9.2, "HSE06, relaxed": 7.8}, "range_in_decades": 2.0, "H's_rate_over_D's": 1.0}, "250 °C": {"prefactor_THz": 24.0, "log10_of_the_rate_per_second": {"r²SCAN": 9.0, "HSE06": 9.5, "DD-PBE0": 9.5, "HISS": 10.4, "HSE06, relaxed": 9.5}, "range_in_decades": 1.4, "H's_rate_over_D's": 1.0}, "400 °C": {"prefactor_THz": 26.0, "log10_of_the_rate_per_second": {"r²SCAN": 10.0, "HSE06": 10.4, "DD-PBE0": 10.4, "HISS": 11.1, "HSE06, relaxed": 10.4}, "range_in_decades": 1.1, "H's_rate_over_D's": 1.0}}}, {"hop": "from H on metal to a hydroxyl", "saddles_on_the_way": 2, "H_moves_Å": [3.78], "film's_change": {"furthest_move": "Zn by 0.70 Å", "move_over_0.5_Å": "2 Zn and 1 O", "bonds_broken": "1 Zn–O", "bonds_made": "1 Zn–O"}, "saddle": {"its_unstable_mode_moves_most": "H", "hydrogen": [{"nearest_O_Å": 1.514, "its_metals": "Ga at 1.90 Å (3 O), Zn at 2.00 Å (3 O)", "Bader_charge_e": -0.01}], "atoms_within_3.5_Å_of_the_moving_H_xyz": "H 0.00 0.00 0.00; O -1.32 0.59 0.44; Ga 0.97 -1.10 1.21; Zn 1.17 -0.77 -1.43; O -0.73 -1.86 1.50; Zn -0.81 1.06 2.36; O 0.86 0.08 2.61; O -0.36 -1.97 -1.95; Zn -0.93 -2.70 -0.22; Zn -1.71 2.34 -0.25; In -2.82 -0.78 1.29; O 1.26 0.41 -3.03; O 0.19 3.35 0.11", "imaginary_wavenumber_cm⁻¹": 1271}, "end": {"hydrogen_is": "a hydroxyl", "hydrogen": [{"nearest_O_Å": 0.976, "next_O_Å": 2.04, "between_those_O_Å": 2.95, "nearest_O's_metals": "Zn at 1.94 Å (4 O), In at 2.13 Å (6 O)", "Bader_charge_e": 0.61}], "trapped_electrons": {"of_the_highest_filled_level": "Ga with 3 O has 18% (and gains 0.71 e), Zn with 3 O has 16% (and gains 0.39 e), Zn with 3 O has 6% (and gains 0.14 e)", "closest_of_those_metals": "Ga–Zn at 2.55 Å, against 3.13 in the perfect film"}}, "end_over_the_start_eV": {"r²SCAN": -0.57, "HSE06": -0.57, "DD-PBE0": -0.51, "HISS": -0.25, "HSE06, relaxed": -0.57}, "barrier_eV": {"r²SCAN": 1.14, "HSE06": 1.22, "DD-PBE0": 1.29, "HISS": 1.56, "HSE06, relaxed": 1.22}, "barrier's_range_across_methods": {"eV": 0.42, "percent_of_their_mean": 33}, "zero-point_change_eV": -0.1, "rates": {"100 °C": {"prefactor_THz": 280.0, "log10_of_the_rate_per_second": {"r²SCAN": -1.0, "HSE06": -2.1, "DD-PBE0": -3.0, "HISS": -6.7, "HSE06, relaxed": -2.0}, "range_in_decades": 5.7, "H's_rate_over_D's": 4.0}, "250 °C": {"prefactor_THz": 73.0, "log10_of_the_rate_per_second": {"r²SCAN": 2.8, "HSE06": 2.1, "DD-PBE0": 1.4, "HISS": -1.2, "HSE06, relaxed": 2.1}, "range_in_decades": 4.0, "H's_rate_over_D's": 2.2}, "400 °C": {"prefactor_THz": 44.0, "log10_of_the_rate_per_second": {"r²SCAN": 5.1, "HSE06": 4.5, "DD-PBE0": 4.0, "HISS": 1.9, "HSE06, relaxed": 4.5}, "range_in_decades": 3.1, "H's_rate_over_D's": 1.8}}}, {"hop": "H moves among the metals", "saddles_on_the_way": 3, "H_moves_Å": [2.74], "film's_change": {"furthest_move": "Ga by 1.14 Å", "move_over_0.5_Å": "1 Ga, 1 Zn and 2 O", "bonds_broken": "1 In–O and 2 Zn–O", "bonds_made": "1 Ga–O and 1 Zn–O"}, "saddle": {"its_unstable_mode_moves_most": "H", "hydrogen": [{"nearest_O_Å": 2.718, "its_metals": "Zn at 1.58 Å (2 O)", "Bader_charge_e": -0.38}], "atoms_within_3.5_Å_of_the_moving_H_xyz": "H 0.00 0.00 0.00; Zn -1.28 0.59 -0.71; O 0.93 2.55 -0.06; O -2.71 -0.64 -0.56; Zn -0.46 -0.08 2.94; O -0.51 -2.74 1.28; O -1.09 1.89 -2.18; O 1.20 -1.03 2.71; In -2.62 -1.85 1.08; O 0.01 1.79 2.92; O -2.41 -0.03 2.50; Zn -0.12 3.18 1.40; Zn 1.59 -2.23 -2.16", "imaginary_wavenumber_cm⁻¹": 179}, "end": {"hydrogen_is": "H on metal", "hydrogen": [{"nearest_O_Å": 2.664, "its_metals": "Zn at 1.65 Å (3 O), Zn at 1.70 Å (3 O)", "Bader_charge_e": -0.42}]}, "end_over_the_start_eV": {"r²SCAN": 0.77, "HSE06": 0.75, "DD-PBE0": 0.73, "HISS": 0.66, "HSE06, relaxed": 0.75}, "barrier_eV": {"r²SCAN": 1.26, "HSE06": 1.28, "DD-PBE0": 1.26, "HISS": 1.25, "HSE06, relaxed": 1.27}, "barrier's_range_across_methods": {"eV": 0.03, "percent_of_their_mean": 2}, "zero-point_change_eV": -0.02, "rates": {"100 °C": {"prefactor_THz": 12.0, "log10_of_the_rate_per_second": {"r²SCAN": -3.9, "HSE06": -4.2, "DD-PBE0": -4.0, "HISS": -3.8, "HSE06, relaxed": -4.1}, "range_in_decades": 0.4, "H's_rate_over_D's": 1.4}, "250 °C": {"prefactor_THz": 13.0, "log10_of_the_rate_per_second": {"r²SCAN": 1.0, "HSE06": 0.8, "DD-PBE0": 0.9, "HISS": 1.1, "HSE06, relaxed": 0.8}, "range_in_decades": 0.3, "H's_rate_over_D's": 1.3}, "400 °C": {"prefactor_THz": 13.0, "log10_of_the_rate_per_second": {"r²SCAN": 3.7, "HSE06": 3.5, "DD-PBE0": 3.7, "HISS": 3.8, "HSE06, relaxed": 3.6}, "range_in_decades": 0.2, "H's_rate_over_D's": 1.3}}}]}], "note_on_the_runs": "A run of rough relaxations has up to four, with the time of all and the steps of the longest.", "run_times": ["rough r²SCAN relaxations of a search, in our DFT code, 15 runs (162 atoms): 252 to 461 s each on 8 vCPUs (AMD EPYC).", "rough r²SCAN bands, with their saddles and descents, in our DFT code, 38 runs (162 atoms): 100 to 1,576 s each on 8 vCPUs (AMD EPYC).", "r²SCAN saddle search and single point, in our DFT code, 4 runs (162 atoms): 233 to 748 s each on 8 vCPUs (AMD EPYC).", "single points in HSE06, DD-PBE0, HISS, with the search for lower states, in our DFT code, 6 runs (162 atoms): 37 to 69 s each on one H200.", "HSE06 saddle search and single point, in our DFT code, 3 runs (162 atoms): 27 to 36 s each on one H200.", "r²SCAN relaxation and single point, in our DFT code, 3 runs (162 atoms): 190 to 229 s each on 8 vCPUs (AMD EPYC).", "HSE06 relaxation and single point, in our DFT code, 3 runs (162 atoms): 23 to 26 s each on one H200.", "the whole cell's rough r²SCAN force constants, by finite differences, in our DFT code, 4 runs (162 atoms): 166 to 194 s each on one H200."]}